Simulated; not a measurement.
{"property": "nucleation of a metal on a surface: a small cluster, flat against heaped", "metal": "Ag", "atoms": 5, "substrate": "monolayer 1T-HfS₂", "series": ["Ag clusters on monolayer 1T-HfS₂, by the number of atoms", "Clusters of 5 atoms on monolayer 1T-HfS₂, by the metal", "Clusters of 5 Ag atoms, by the substrate"], "slab": "It's one free-standing layer. Its cell has 48 atoms.", "method": "Plane-wave PAW DFT in our DFT code, with a dipole correction, a 2×2 k-mesh and 0.03 eV of Gaussian smearing, from which the energies are extrapolated to none. r²SCAN+rVV10 (cutoff 450 eV) chose the structures. PBEsol (420 eV) and rev-vdW-DF2 (420 eV) relaxed those again wherever they give a value, with no wider search. Each of these has its own lattice constant. In our DFT code each final energy had a search for lower electronic states with collinear spins, which doesn't try every magnetic order. There is no spin–orbit, zero-point or thermal term, and no vibrations were calculated. The free atom is in each method's lowest state, which needn't be the real atom's.", "search": "The learned potentials PET-MAD-S v1.6.0 and PET-OMat-S v1.0.0 (with D3) and a third one relaxed 486 random, grown and altered starts, and any that split or came within 4.3 Å of its periodic image was dropped. r²SCAN+rVV10 at 450 eV on a 1×1 k-mesh shifted off Γ began to relax 12 of their low structures, and went on with 4, of which 2 had the full settings. A potential also chose some of the relaxations' steps, but every structure here ends on DFT's own forces (at most 0.06 eV/Å, or 0.08 in the other relaxed methods).", "definitions": "A cluster is heaped if an atom sits on top of others, or stands over 1.2 Å above one and clearly further from the slab, so an upright one counts. Any other is called flat, and can be tilted, puckered or even three-dimensional. Either may be a saddle. One under which a bond of the slab has parted counts apart, as reacted. Reactions, alloying and defects weren't searched for. But for their difference, the energies are of the lower of flat and heaped, and a positive binding is a gain.", "known_errors": "This method missed our own marks against measurements. In r²SCAN+rVV10, dimers' binding on metals had a median error of 47% (0.09 eV; always guessing the measured median gives 34%), too strong in 6 of 14, with the right sign in 10 of 11 changes over 0.1 eV. Lone atoms' binding, nearly all on metals, had a median error of 26% (0.53 eV; always guessing the measured median gives 15%), too strong in 21 of 26, with the right sign in 48 of 62 changes over 0.1 eV. Whether the flat cluster of six is the lower gave the observed wetting in 50 of 59 pairs, and wrongly said 'wets' in 9 and 'does not wet' in 0, while guessing that metals alone are wetted gets 50. No nitride, silica or passivated face was among these. A search of twice the effort from another seed, on 25 random pairs of this sort, ended over 0.1 eV lower for 8 of 129 structures and as much higher for 1 (by at most 1.2 eV, or 11% of that one's binding against free atoms). It found 6 forms that the first hadn't, and missed 3. With a denser mesh (and a metal one layer thicker) or a wider sheet, the binding per atom of 12 clusters of four against free atoms moved by at most 0.09 eV (2%). Heaped less flat moved by at most 0.11 eV (10% of its mean size), but for one case whose new search missed the lowest heap, by 2.0 eV.", "doubts": ["Some of these results are doubtful; see the notes after them."], "energies_eV": {"binding per atom, against lone adatoms": {"r²SCAN+rVV10": 0.46, "PBEsol": 0.29, "rev-vdW-DF2": 0.43}, "binding of the last atom, against a lone adatom": {"r²SCAN+rVV10": 0.55, "PBEsol": 0.2, "rev-vdW-DF2": 0.6}, "energy per atom over the bulk metal": {"r²SCAN+rVV10": 1.23, "PBEsol": 1.1, "rev-vdW-DF2": 1.02}, "binding per atom, against free atoms": {"r²SCAN+rVV10": 1.94, "PBEsol": 1.98, "rev-vdW-DF2": 1.75}, "binding against two clusters, of 3 and 2 atoms": {"r²SCAN+rVV10": 1.13, "PBEsol": 0.96, "rev-vdW-DF2": 1.01}}, "agreement_on_the_sign": {"binding per atom, against lone adatoms": "all 3 methods agree"}, "forms_not_found": {"flat": "Of the flat structures that r²SCAN+rVV10 followed, 2 became heaped."}, "structures_in_r²SCAN+rVV10": {"surface_cell_ang": [[14.53, 0.0], [7.27, 12.59]], "heaped": {"shape": "planar", "raised_atoms": 2, "distances_between_neighbours_ang": [2.65, 2.65, 2.65, 2.65, 2.77, 2.77, 2.88], "each_atom's_nearest_in_the_slab_ang": ["S 2.45", "S 4.46", "S 2.56, S 2.82", "S 2.56, S 2.83", "S 4.46"], "heights_over_the_clean_slab's_highest_atom_but_H_ang": [2.22, 4.23, 1.97, 1.98, 4.23], "largest_move_of_a_slab_atom_but_H_ang": 0.11, "bader_charge_e": 0.68, "atoms'_Hirshfeld_moments_muB": [0.0, 0.0, 0.0, 0.0, 0.0], "moment_of_the_cell_muB": 0.0, "work_function_eV": 4.36, "binding_within_the_cluster_lifted_off_and_frozen_eV": 6.85, "binding_of_that_frozen_cluster_to_the_slab_eV": 2.86, "distance_to_its_periodic_image_ang": 9.1, "atoms_from_its_middle_ang": ["Ag -0.47 0.27 -0.71", "Ag -0.38 -1.44 1.31", "Ag -1.46 -2.30 -0.96", "Ag 1.25 2.42 -0.95", "Ag 1.06 1.05 1.31"], "nearest_slab_atoms_ang": ["S -1.28 0.75 -2.97", "S 0.52 3.88 -2.92", "S -3.09 -2.38 -2.92", "S 0.52 -2.37 -2.96", "S 2.32 0.75 -2.96"]}}, "lone_adatom": {"binding_against_the_free_atom_eV": {"r²SCAN+rVV10": 1.48, "PBEsol": 1.7, "rev-vdW-DF2": 1.31}, "in_r²SCAN+rVV10": {"each_atom's_nearest_in_the_slab_ang": ["S 2.56, S 2.56, S 2.56"], "heights_over_the_clean_slab's_highest_atom_but_H_ang": [1.45], "largest_move_of_a_slab_atom_but_H_ang": 0.16, "bader_charge_e": 0.54, "atoms'_Hirshfeld_moments_muB": [0.0], "moment_of_the_cell_muB": 0.0, "work_function_eV": 4.6}}, "free_atom's_unpaired_electrons": {"r²SCAN+rVV10": 1.0, "PBEsol": 1.0, "rev-vdW-DF2": 1.0, "HSE06+D3(BJ)": 1.0, "r²SCAN+rVV10 in VASP": 1.0}, "bulk_metal_cohesive_energy_eV": {"r²SCAN+rVV10": 3.17, "PBEsol": 3.09, "rev-vdW-DF2": 2.77}, "clean_slab_in_r²SCAN+rVV10": {"band_edges_from_the_vacuum_on_a_3x3_mesh_through_Gamma_eV": [-6.71, -5.08]}, "other_runs": "Those of the lone adatom, the clean slab and the other references are in this pair's record of two atoms, and each smaller cluster's in its own.", "notes_on_the_results": {"doubts": ["The program questioned the state or energy of the lone adatom in HSE06+D3(BJ) (excitonic_instability), the flat cluster of 4 in HSE06+D3(BJ) (excitonic_instability) and the heaped cluster of 4 in HSE06+D3(BJ) (excitonic_instability)."]}, "run_times": ["relaxations with a learned potential, and not DFT, 4 runs (53 atoms): 1 to 18 s each on one shared H100.", "search for a cluster's structures on the learned potential PET-MAD-S v1.6.0 (53 atoms): 181 s on 8 vCPUs (Intel Xeon).", "search for a cluster's structures on the learned potential PET-OMat-S v1.0.0 (53 atoms): 200 s on 8 vCPUs (AMD EPYC).", "r²SCAN+rVV10 points of a first look at a cluster (first steps chosen on PET-MAD-S v1.6.0, corrected to them), in our DFT code, 5 runs (53 atoms): 211 to 354 s each on 8 vCPUs (AMD EPYC 9755).", "r²SCAN+rVV10 points of a first look at a cluster (first steps chosen on PET-OMat-S v1.0.0, corrected to them), in our DFT code, 4 runs (53 atoms): 210 to 247 s each on 8 vCPUs (AMD EPYC 9755, Intel Xeon).", "r²SCAN+rVV10 points of a first look at a cluster, in our DFT code, 3 runs (53 atoms): 195 to 253 s each on 8 vCPUs (AMD EPYC 9755, Intel Xeon).", "r²SCAN+rVV10 points that relax a cluster (first steps chosen on PET-MAD-S v1.6.0, corrected to them), in our DFT code (53 atoms): 99 s on 8 vCPUs (AMD EPYC 9755).", "r²SCAN+rVV10 points that relax a cluster, with the search for lower states, in our DFT code (53 atoms): 704 s on 16 vCPUs (AMD EPYC 9755).", "r²SCAN+rVV10 points that relax a cluster, with the search for lower states (first steps chosen on PET-OMat-S v1.0.0, corrected to them), in our DFT code (53 atoms): 657 s on 16 vCPUs (Intel Xeon).", "PBEsol points that relax a cluster, with the search for lower states, in our DFT code (53 atoms): 137 s on 16 vCPUs (AMD EPYC).", "rev-vdW-DF2 points that relax a cluster, with the search for lower states, in our DFT code (53 atoms): 327 s on 16 vCPUs (Intel Xeon).", "r²SCAN+rVV10 single points of a cluster lifted off its slab, with the search for lower states, in our DFT code (5 atoms): 153 s on 8 vCPUs (AMD EPYC 9755)."]}